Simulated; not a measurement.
{"material": "P-3m1 ZrS₂(0001) on Pmc2₁ InGaN₂(010) [wurtzite (10-10)]", "family": "junctions of semiconductors and insulators", "design": {"substrate": "InGaN2", "film": "ZrS2", "fit": 1}, "method": "One abrupt interface between two stoichiometric slabs in vacuum, at 0 K, with the film strained to the substrate. Indices are on the axes of each space group's standard setting. Each crystal was relaxed beforehand in r²SCAN+rVV10 in VASP. The learned potential PET-MAD ranked its faces and endings, and with D3 chose the arrangement, and but for magnetic metals and some other magnets set the film's thinning and inner displacements and each slab's far face, which DFT holds as they are. r²SCAN+rVV10 in our DFT code (PAW, 480 eV, dipole correction) relaxed up to 6 Å on each side of the interface, and the same atoms of each slab alone, for up to three pairs of endings. The values are those of the pair with the highest work of separation less the cost of its two cuts, which is the potential's less what the bare slabs gain in DFT. Band edges are those of the unstrained bulk crystals in HSE06, plus any spin–orbit shift from r²SCAN in VASP, lined up by the atoms' potentials in each slab's middle, and followed to the interface along any field there.", "check_against_measurements": {"summary": "The valence offsets were compared with published measurements on 103 pairs, whatever face was measured, and the conduction offsets on 40, many of them derived from measured gaps. They were 0.91 and 0.93 eV off (root mean square). Half of the valence offsets were within 0.38 eV, but 19 missed by over 1 eV, and the worst by 3.9 eV. Sorted afterwards, those with a face that is said to be made neutral by a partly filled plane, or with a warning of a field, did no better than predicting no change, and those with a gap of over 6 eV were about 1.2 eV off. The work and the dipole are unchecked. About a fifth of the library was added after this comparison: most of its magnets, ordered alloys and semimetals, every crystal of over 24 atoms, and those with Pr, Nd or a noble gas.", "properties": {"valence offset": {"bar": "missed, with a mean error in a change of 0.92 eV, against a bar of 0.35 and 1.76 for predicting no change", "least_change_taken_as_resolved": "0.95 eV"}, "conduction offset": {"bar": "missed, with a mean error in a change of 0.70 eV, against a bar of 0.35 and 1.42 for predicting no change", "least_change_taken_as_resolved": "0.95 eV"}}}, "warnings": ["Under this face, InGaN₂'s ordered cell has planes with unlike shares of In and Ga, where a random alloy's are alike. So its bare levels and the values belong to this ordering and ending, and needn't be the alloy's.", "InGaN₂ is a small ordered cell, which stands for a crystal whose mixed atoms are usually disordered. Its gap and band edges may differ from a random one's by a few tenths of an eV.", "Nothing tests how far the two crystals would react in time, or whether this interface could be grown. Other faces, endings or oxygen contents can give very different values."], "substrate": {"formula": "InGaN2", "space_group": "Pmc2_1", "lattice_lengths_A": [3.341, 5.848, 5.45], "face": "(010)", "cells_in_the_ending": 1, "outer_planes_before_relaxing": "InN, GaN at 1.0 Å, GaN at 2.8 Å", "on_the_relaxed_bare_face": "each element's outermost atom lies at a depth of 0.0 Å for N, 0.2 Å for In and 0.8 Å for Ga", "hse06_gap_eV": 1.59, "r2scan_rvv10_gap_without_spin_orbit_coupling_eV": 0.82, "spin_orbit_coupling_included": true, "bare_ionisation_energy_eV": 5.82, "bare_electron_affinity_eV": 4.23}, "film": {"formula": "ZrS2", "space_group": "P-3m1", "lattice_lengths_A": [3.678, 3.678, 5.856], "face": "(0001)", "cells_in_the_ending": 1, "outer_planes_before_relaxing": "S, Zr at 1.4 Å, S at 2.9 Å", "on_the_relaxed_bare_face": "each element's outermost atom lies at a depth of 0.0 Å for S and 1.4 Å for Zr", "note": "The lattice lengths are the unstrained crystal's, and the bare levels the strained film's.", "hse06_gap_eV": 1.67, "r2scan_rvv10_gap_without_spin_orbit_coupling_eV": 1.17, "spin_orbit_coupling_included": true, "bare_ionisation_energy_eV": 6.91, "bare_electron_affinity_eV": 5.24}, "fit": "3 cells of ZrS₂(0001) on 2 of InGaN₂(010), with [01-10] along [10-1], in 36.4 Å² and 100 atoms; the film is strained by +4.9% and −1.2% in the plane and −0.9% along its normal", "values": {"valence_offset_eV": -0.75, "conduction_offset_eV": -0.67, "work_of_separation_J_per_m2": 0.58, "shortest_distance_across_A": 2.6, "interface_dipole_eV": 0.35, "alignment": "staggered (type II), with the lower conduction edge in ZrS₂ and the higher valence edge in InGaN₂"}, "standard_errors": {}, "definitions": {"valence_offset_eV": "The film's valence edge less the substrate's.", "conduction_offset_eV": "The film's conduction edge less the substrate's.", "work_of_separation_J_per_m2": "The energy to part the interface into two relaxed slabs, with the film still strained.", "shortest_distance_across_A": "The shortest distance between an atom of the substrate and one of the film.", "interface_dipole_eV": "How far joining raises the film's levels against the substrate's, from where a common vacuum level puts them."}, "search": ["the learned potential PET-MAD, with D3's dispersion, relaxed 32 placings of 2 pairs of endings, and has a work of separation of 0.63 J/m² for this one", "InGaN₂ ends, before relaxing and in one cell of its face, in InN, GaN at 1.0 Å, GaN at 2.8 Å", "ZrS₂ ends, before relaxing and in one cell of its face, in S, Zr at 1.4 Å, S at 2.9 Å", "InGaN₂'s indices are on its ordered cell's axes, and its (010) is the (10-10) face of its parent wurtzite"], "other_endings": ["in the same DFT with InGaN₂ ending in GaN, InN at 1.0 Å, which ranks 0.12 J/m² behind: valence offset −0.18 eV, conduction offset −0.11 eV, dipole +0.17 eV and work of separation 0.51 J/m², with a bare ionisation energy of 6.56 eV for InGaN₂ and Zr–N nearest across (its joined cell's furthest atom, of Zr, moved 0.96 Å)"], "bonding": "shortest distance across 2.60 Å (S–N, the film's atom first); contacts within 1.17 times their covalent radii and 0.7 Å of both atoms' shortest: S–In 5.5 per nm² at 2.72 Å", "structure": {"cell_A": [[3.341, 5.45, 0.0], [-3.341, 5.45, 0.0], [0.0, 0.0, 57.6]], "symbols": "In N Ga N N Ga N In In N Ga N N Ga N In In N Ga N N Ga N In In N Ga N N Ga N In In N Ga N N Ga N In In N Ga N N Ga N In In N Ga N N Ga N In In N Ga N N Ga N In S Zr S S Zr S S Zr S S Zr S S Zr S S Zr S S Zr S S Zr S S Zr S S Zr S S Zr S S Zr S", "substrate_atoms": 64, "positions_from_the_learned_potential_A": [[-0.0, 5.25, 7.05], [0.0, 3.22, 6.82], [-1.67, 8.16, 7.66], [-1.67, 6.23, 7.86], [1.67, 3.5, 9.51], [1.67, 5.43, 9.68], [0.0, 0.57, 10.54], [0.0, 2.74, 10.58], [-0.0, 5.45, 12.62], [-0.0, 3.28, 12.68], [-1.67, 8.17, 13.59], [-1.67, 6.22, 13.69], [1.67, 3.5, 15.37], [1.67, 5.44, 15.47], [-0.0, 0.55, 16.38], [-0.0, 2.72, 16.44], [-0.0, 5.45, 18.47], [-0.0, 3.28, 18.53], [-1.67, 8.17, 19.44], [-1.67, 6.22, 19.54], [1.67, 3.5, 21.22], [1.67, 5.44, 21.32], [-0.0, 0.55, 22.22], [-0.0, 2.72, 22.29], [0.0, 5.45, 24.31], [0.0, 3.28, 24.37], [-1.67, 8.17, 25.27], [-1.66, 6.24, 25.35], [1.63, 3.52, 27.07], [1.66, 5.48, 27.19], [0.01, 0.48, 27.95], [0.0, 2.54, 27.98], [-0.0, 10.7, 7.05], [0.0, 8.67, 6.82], [1.67, 8.16, 7.66], [1.67, 6.23, 7.86], [-1.67, 3.5, 9.51], [-1.67, 5.43, 9.68], [0.0, 6.02, 10.54], [0.0, 8.19, 10.58], [0.0, 10.9, 12.62], [-0.0, 8.73, 12.68], [1.67, 8.17, 13.59], [1.67, 6.22, 13.69], [-1.67, 3.5, 15.37], [-1.67, 5.44, 15.47], [-0.0, 6.0, 16.38], [0.0, 8.17, 16.44], [0.0, 10.9, 18.47], [-0.0, 8.73, 18.53], [1.67, 8.17, 19.44], [1.67, 6.22, 19.54], [-1.67, 3.5, 21.22], [-1.67, 5.44, 21.32], [-0.0, 6.0, 22.22], [0.0, 8.17, 22.29], [0.0, 0.02, 24.32], [0.0, 8.75, 24.38], [1.67, 8.17, 25.27], [1.66, 6.24, 25.35], [-1.64, 3.52, 27.07], [-1.64, 5.48, 27.18], [0.01, 6.11, 27.97], [-0.0, 8.21, 28.06], [0.69, 7.49, 50.78], [-1.52, 3.85, 49.37], [-0.37, 2.04, 47.96], [0.75, 7.48, 45.04], [-1.45, 3.85, 43.63], [-0.32, 2.03, 42.21], [0.75, 7.48, 39.23], [-1.45, 3.85, 37.82], [-0.32, 2.03, 36.41], [0.84, 7.47, 33.49], [-1.34, 3.89, 32.16], [-0.25, 2.1, 30.68], [0.69, 3.86, 50.78], [1.82, 5.67, 49.37], [-0.37, 9.31, 47.96], [0.75, 3.85, 45.04], [1.89, 5.67, 43.63], [-0.32, 9.3, 42.21], [0.75, 3.85, 39.23], [1.89, 5.67, 37.82], [-0.32, 9.3, 36.41], [0.85, 3.85, 33.5], [1.89, 5.66, 32.04], [-0.25, 9.24, 30.61], [-2.65, 5.67, 50.78], [-1.52, 7.48, 49.37], [-0.37, 5.67, 47.96], [-2.59, 5.67, 45.04], [-1.45, 7.48, 43.63], [-0.32, 5.67, 42.21], [-2.59, 5.67, 39.23], [-1.45, 7.48, 37.82], [-0.32, 5.67, 36.41], [-2.6, 5.66, 33.46], [-1.35, 7.43, 32.15], [-0.28, 5.66, 30.68]], "relaxed_positions_A": [[-0.0, 5.25, 7.05], [0.0, 3.22, 6.82], [-1.67, 8.16, 7.66], [-1.67, 6.23, 7.86], [1.67, 3.5, 9.51], [1.67, 5.43, 9.68], [0.0, 0.57, 10.54], [0.0, 2.74, 10.58], [0.0, 5.45, 12.62], [0.0, 3.28, 12.68], [-1.67, 8.17, 13.59], [-1.67, 6.22, 13.69], [1.67, 3.5, 15.37], [1.67, 5.44, 15.47], [0.0, 0.55, 16.38], [0.0, 2.72, 16.44], [0.0, 5.45, 18.47], [0.0, 3.28, 18.53], [-1.67, 8.17, 19.44], [-1.67, 6.22, 19.54], [1.67, 3.5, 21.22], [1.67, 5.44, 21.32], [0.0, 0.55, 22.22], [0.0, 2.72, 22.29], [-0.0, 5.44, 24.31], [-0.0, 3.27, 24.38], [-1.67, 8.16, 25.27], [-1.66, 6.23, 25.37], [1.63, 3.51, 27.07], [1.66, 5.45, 27.2], [0.01, 0.46, 27.96], [-0.01, 2.53, 27.97], [-0.0, 10.7, 7.05], [0.0, 8.67, 6.82], [1.67, 8.16, 7.66], [1.67, 6.23, 7.86], [-1.67, 3.5, 9.51], [-1.67, 5.43, 9.68], [0.0, 6.02, 10.54], [0.0, 8.19, 10.58], [0.0, 10.9, 12.62], [0.0, 8.73, 12.68], [1.67, 8.17, 13.59], [1.67, 6.22, 13.69], [-1.67, 3.5, 15.37], [-1.67, 5.44, 15.47], [0.0, 6.0, 16.38], [0.0, 8.17, 16.44], [0.0, 10.9, 18.47], [0.0, 8.73, 18.53], [1.67, 8.17, 19.44], [1.67, 6.22, 19.54], [-1.67, 3.5, 21.22], [-1.67, 5.44, 21.32], [0.0, 6.0, 22.22], [0.0, 8.17, 22.29], [-0.0, 0.02, 24.33], [-0.0, 8.74, 24.39], [1.66, 8.16, 25.27], [1.65, 6.23, 25.38], [-1.64, 3.51, 27.08], [-1.65, 5.45, 27.19], [-0.0, 6.09, 28.03], [-0.01, 8.21, 28.07], [0.66, 7.49, 50.78], [-1.54, 3.85, 49.38], [-0.4, 2.04, 47.97], [0.73, 7.49, 45.04], [-1.48, 3.85, 43.63], [-0.35, 2.04, 42.22], [0.73, 7.49, 39.24], [-1.48, 3.85, 37.83], [-0.35, 2.04, 36.41], [0.85, 7.51, 33.44], [-1.31, 3.93, 32.06], [-0.23, 2.08, 30.64], [0.66, 3.86, 50.78], [1.8, 5.67, 49.38], [-0.4, 9.31, 47.97], [0.73, 3.85, 45.04], [1.86, 5.67, 43.63], [-0.35, 9.3, 42.22], [0.73, 3.85, 39.24], [1.86, 5.67, 37.83], [-0.35, 9.3, 36.41], [0.86, 3.85, 33.45], [1.89, 5.67, 32.01], [-0.24, 9.27, 30.56], [-2.68, 5.68, 50.78], [-1.54, 7.49, 49.38], [-0.4, 5.68, 47.97], [-2.61, 5.67, 45.04], [-1.48, 7.49, 43.63], [-0.35, 5.67, 42.22], [-2.61, 5.67, 39.24], [-1.48, 7.49, 37.83], [-0.35, 5.67, 36.41], [-2.59, 5.66, 33.42], [-1.32, 7.43, 32.09], [-0.24, 5.69, 30.58]], "largest_force_eV_per_A": 0.04}, "run_times": ["structure search with the learned potential PET-MAD and D3 (100 atoms): 175 s on 16 vCPUs (AMD EPYC).", "r²SCAN+rVV10 potentials and edges of a bulk crystal in our DFT code, 2 runs (3 to 8 atoms): 4 to 11 s each on 16 vCPUs (AMD EPYC, Intel Xeon).", "HSE06 band edges of a bulk crystal in our DFT code, 2 runs (3 to 8 atoms): 8 to 22 s each on 16 vCPUs (AMD EPYC).", "r²SCAN+rVV10 relaxation of a slab in our DFT code, 5 runs (36 to 100 atoms): 39 to 1,299 s each on 16 vCPUs (AMD EPYC, Intel Xeon).", "r²SCAN+rVV10 single point of a slab in our DFT code, 5 runs (36 to 100 atoms): 23 to 476 s each on 16 vCPUs (AMD EPYC, Intel Xeon)."]}